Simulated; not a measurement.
{"property": "segregation of a dopant, solute or vacancy to a planar fault", "host": "BN", "host_structure": "zinc-blende", "fault": "coherent twin boundary on (1 1 1)", "guest": "Sb on a site of N, neutral", "series": ["Guests on sites of N at the coherent twin boundary on (1 1 1) in zinc-blende BN"], "definition": "A segregation energy is that of the cell with the guest at a site, less that with it at the reference, 7.6 Å from the fault's middle. A negative one means that the fault binds the guest. The twin is a rotated one, which keeps the crystal's polarity. The record is for this charge alone, which needn't be the stable one.", "method": "r²SCAN, with plane waves and PAW, in a fixed periodic cell of 384 sites, in which the faults lie 17 Å apart and the guest 8.8 Å from its images. The learned potential PET-MAD, which knows no charge, relaxed 24 starts, with the guest or its neighbours pushed off each site. r²SCAN relaxed every atom, from each ideal site, shaken and without symmetry. The plane waves faded out smoothly about a cutoff of 510 eV, with Gaussian smearing of 0.01 eV, and energies are taken to zero width. The k-mesh was 3×3×1, shifted off Γ. The DFT code's search for lower electronic states ran on each final structure, and included magnetic ones. HSE06 and PBEsol repeated the main sites as single points on r²SCAN's structures, at 480 and 480 eV. The structures were scaled by 0.999 for PBEsol, which brings the pure host to that functional's own volume. There is no spin–orbit coupling, and no vibration or temperature. Neighbours are listed out to 1.91 Å, or to 1.22 times the nearest one's distance if that is more.", "known_errors": "No segregation energy has been checked against a measurement. Wider or longer cells moved ten guests' energies by 0.003 eV (3%) on average, and at most by 0.019. A search with about three times the starts, and harder shakes, changed one of 32 cases drawn at random by over 0.01 eV: an interstitial H, by 0.08. None of those guests had a lone pair.", "segregation_energy_on_the_site_nearest_the_fault's_middle_eV": {"r2SCAN": -0.305, "HSE06": -0.291, "PBEsol": -0.308}, "agreement": "The methods agree on the sign. They span 0.017, or 6% of their mean size.", "sites": [{"height_ang": 0.79, "segregation_energy_eV": {"r2SCAN": -0.305, "HSE06": -0.291, "PBEsol": -0.308}, "r2SCAN": {"without_the_guest": {"stacking": "hexagonal", "neighbours_ang": "3 B at 1.564, 1 B at 1.576", "bader_charge_e": -2.26}, "neighbours_ang": "3 B at 1.926, 1 B at 1.939", "move_off_the_site_ang": 0.01, "bader_charge_e": 0.52, "gap_on_a_mesh_that_misses_the_band_edges_eV": 3.65}}, {"height_ang": -1.31, "segregation_energy_eV": {"r2SCAN": -0.116, "HSE06": -0.104, "PBEsol": -0.113}, "r2SCAN": {"without_the_guest": {"stacking": "cubic", "neighbours_ang": "4 B at 1.564", "bader_charge_e": -2.27}, "neighbours_ang": "4 B at 1.928", "move_off_the_site_ang": 0.01, "bader_charge_e": 0.55, "gap_on_a_mesh_that_misses_the_band_edges_eV": 3.65}}, {"height_ang": 2.87, "segregation_energy_eV": {"r2SCAN": 0.03}, "r2SCAN": {"without_the_guest": {"stacking": "cubic", "neighbours_ang": "4 B at 1.563", "bader_charge_e": -2.26}, "neighbours_ang": "3 B at 1.923, 1 B at 1.929", "move_off_the_site_ang": 0.0, "bader_charge_e": 0.53, "gap_on_a_mesh_that_misses_the_band_edges_eV": 3.67}}, {"height_ang": -3.4, "segregation_energy_eV": {"r2SCAN": 0.008}, "r2SCAN": {"without_the_guest": {"stacking": "cubic", "neighbours_ang": "4 B at 1.563", "bader_charge_e": -2.26}, "neighbours_ang": "3 B at 1.923, 1 B at 1.931", "move_off_the_site_ang": 0.0, "bader_charge_e": 0.54, "gap_on_a_mesh_that_misses_the_band_edges_eV": 3.62}}, {"height_ang": 7.04, "segregation_energy_eV": {"r2SCAN": 0.001}, "r2SCAN": {"without_the_guest": {"stacking": "cubic", "neighbours_ang": "4 B at 1.563", "bader_charge_e": -2.26}, "neighbours_ang": "3 B at 1.923, 1 B at 1.931", "move_off_the_site_ang": 0.0, "bader_charge_e": 0.54, "gap_on_a_mesh_that_misses_the_band_edges_eV": 3.63}}, {"height_ang": -7.56, "role": "the reference", "stands_at_eV": 0.0, "r2SCAN": {"without_the_guest": {"stacking": "cubic", "neighbours_ang": "4 B at 1.563", "bader_charge_e": -2.26}, "neighbours_ang": "3 B at 1.923, 1 B at 1.931", "move_off_the_site_ang": 0.0, "bader_charge_e": 0.54, "gap_on_a_mesh_that_misses_the_band_edges_eV": 3.61}}], "change_in_the_fault's_energy_for_each_percent_of_those_sites_mJ_per_m2": {"about": "It's an estimate for dilute guests spread at random, with no segregation. One part sums the energies on the 4 atomic planes of N nearest the fault, and is uncertain by about 0.6, from the reference alone. The other is from the fault's own stress, as each per cent changes the lattice by +0.571%, taken as alike along all axes.", "r2SCAN": -2.8, "its_parts": {"from_the_sites": -10.9, "from_the_lattice": 8.0}}, "relaxation_volume_at_the_reference_from_the_cell's_pressure_r2SCAN_ang3": 20.2, "clean_fault_r2SCAN": {"energy_mJ_per_m2": 93.8, "expansion_along_the_normal_ang": 0.019, "volume_for_each_site_ang3": 5.89}, "perfect_crystal_r2SCAN": {"space_group": "F-43m (216)", "unstrained_cell_to_which_the_indices_refer": {"a_ang": 3.61, "b_ang": 3.61, "c_ang": 3.61, "alpha": 90.0, "beta": 90.0, "gamma": 90.0}, "bulk_modulus_at_fixed_shape_and_sites_GPa": 391, "unstrained_gap_eV": 5.0}, "structures_r2SCAN": {"about": "The atoms are those nearest the guest, in Å from it, with z along the fault's normal.", "cell_ang": [[7.657, -4.421, 0.0], [0.0, 8.842, 0.0], [0.0, 0.0, 33.382]], "at_a_height_of_0.79_ang": ["Sb 0.000 0.000 0.000", "B -1.564 0.903 0.669", "B 0.000 -1.806 0.669", "B 1.564 0.903 0.669", "B 0.000 0.000 -1.939", "N 1.345 2.289 0.018", "N 2.655 0.020 0.018", "N -1.310 -2.309 0.018", "N 1.310 -2.309 0.018", "N -2.655 0.020 0.018", "N -1.345 2.289 0.018", "N -1.322 0.763 -2.210", "N 0.000 -1.527 -2.210", "N 1.322 0.763 -2.210", "N -1.338 0.772 2.199", "N 0.000 -1.545 2.199", "N 1.338 0.772 2.199"], "at_the_reference": ["Sb 0.000 0.000 0.000", "B -1.566 -0.904 0.656", "B 1.566 -0.904 0.656", "B 0.000 1.808 0.656", "B 0.000 0.000 -1.931", "N 1.318 2.305 0.010", "N 2.655 -0.011 0.010", "N -1.337 -2.294 0.010", "N 1.337 -2.294 0.010", "N -2.655 -0.011 0.010", "N -1.318 2.305 0.010", "N 1.323 0.764 -2.198", "N 0.000 -1.528 -2.198", "N -1.323 0.764 -2.198", "N -1.339 -0.773 2.190", "N 1.339 -0.773 2.190", "N 0.000 1.546 2.190"]}, "run_times": ["r²SCAN relaxation of the perfect crystal, in the DFT code (2 atoms): 6 s on 8 vCPUs (AMD EPYC).", "r²SCAN relaxation of a fault, with single points of it and of the perfect crystal, in the DFT code (32 atoms): 139 s on 16 vCPUs (Intel Xeon).", "a search of a guest's sites and forms on the learned potential PET-MAD (384 atoms): 373 s on 32 vCPUs (Intel Xeon).", "r²SCAN runs of the wide cell without a guest, in the DFT code, 2 runs (384 atoms): 72 to 224 s each on 16 vCPUs (AMD EPYC, Intel Xeon).", "r²SCAN relaxation and single point of a guest at one site, in the DFT code, 6 runs (384 atoms): 561 to 975 s each on 16 vCPUs (AMD EPYC, Intel Xeon).", "HSE06 single points on r²SCAN's structures, in the DFT code (384 atoms): 4,769 s on 32 vCPUs (AMD EPYC 9755).", "PBEsol search for the perfect crystal's volume, in the DFT code (2 atoms): 4 s on 8 vCPUs (AMD EPYC).", "PBEsol single points on r²SCAN's structures, in the DFT code, 3 runs (384 atoms): 347 to 375 s each on 16 vCPUs (Intel Xeon)."]}